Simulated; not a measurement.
{"material": "F-43m AlAs(110) on P4₂/mnm ZnF₂(100)", "family": "junctions of semiconductors and insulators", "design": {"substrate": "ZnF2", "film": "AlAs", "fit": 1}, "method": "One abrupt interface between two stoichiometric slabs in vacuum, at 0 K, with the film strained to the substrate. Indices are on the axes of each space group's standard setting. Each crystal was relaxed beforehand in r²SCAN+rVV10 in VASP. The learned potential PET-MAD ranked its faces and endings, and with D3 chose the arrangement, and but for magnetic metals and some other magnets set the film's thinning and inner displacements and each slab's far face, which DFT holds as they are. r²SCAN+rVV10 in our DFT code (PAW, 480 eV, dipole correction) relaxed up to 6 Å on each side of the interface, and the same atoms of each slab alone, for up to three pairs of endings. The values are those of the pair with the highest work of separation less the cost of its two cuts, which is the potential's less what the bare slabs gain in DFT. Band edges are those of the unstrained bulk crystals in HSE06, plus any spin–orbit shift from r²SCAN in VASP, lined up by the atoms' potentials in each slab's middle, and followed to the interface along any field there.", "check_against_measurements": {"summary": "The valence offsets were compared with published measurements on 103 pairs, whatever face was measured, and the conduction offsets on 40, many of them derived from measured gaps. They were 0.91 and 0.93 eV off (root mean square). Half of the valence offsets were within 0.38 eV, but 19 missed by over 1 eV, and the worst by 3.9 eV. Sorted afterwards, those with a face that is said to be made neutral by a partly filled plane, or with a warning of a field, did no better than predicting no change, and those with a gap of over 6 eV were about 1.2 eV off. The work and the dipole are unchecked. About a fifth of the library was added after this comparison: most of its magnets, ordered alloys and semimetals, every crystal of over 24 atoms, and those with Pr, Nd or a noble gas.", "properties": {"valence offset": {"bar": "missed, with a mean error in a change of 0.92 eV, against a bar of 0.35 and 1.76 for predicting no change", "least_change_taken_as_resolved": "0.95 eV"}, "conduction offset": {"bar": "missed, with a mean error in a change of 0.70 eV, against a bar of 0.35 and 1.42 for predicting no change", "least_change_taken_as_resolved": "0.95 eV"}}}, "known_limit": "Our DFT code often warns that a k-mesh, which is shifted off Γ, lacks the crystal's symmetry. For 107 bulk crystals with that warning, the HSE06 gaps were within 0.1 eV of VASP's. Its effect on the slabs is untested.", "warnings": ["Nothing tests how far the two crystals would react in time, or whether this interface could be grown. Other faces, endings or oxygen contents can give very different values."], "caution": "Some of these results are doubtful; see the notes after them.", "substrate": {"formula": "ZnF2", "space_group": "P4_2/mnm", "lattice_lengths_A": [4.683, 4.683, 3.132], "face": "(100)", "cells_in_the_ending": 1, "outer_planes_before_relaxing": "F, Zn at 0.9 Å, F at 1.8 Å, F at 2.3 Å", "on_the_relaxed_bare_face": "each element's outermost atom lies at a depth of 0.0 Å for F and 1.0 Å for Zn", "hse06_gap_eV": 6.15, "r2scan_rvv10_gap_without_spin_orbit_coupling_eV": 4.2, "spin_orbit_coupling_included": true, "bare_ionisation_energy_eV": 10.46, "bare_electron_affinity_eV": 4.3}, "film": {"formula": "AlAs", "space_group": "F-43m", "lattice_lengths_A": [5.667, 5.667, 5.667], "face": "(110)", "cells_in_the_ending": 1, "outer_planes_before_relaxing": "AlAs, AlAs at 2.0 Å", "on_the_relaxed_bare_face": "each element's outermost atom lies at a depth of 0.0 Å for As and 0.7 Å for Al", "note": "The lattice lengths are the unstrained crystal's, and the bare levels the strained film's.", "hse06_gap_eV": 1.98, "r2scan_rvv10_gap_without_spin_orbit_coupling_eV": 1.76, "spin_orbit_coupling_included": true, "bare_ionisation_energy_eV": 5.68, "bare_electron_affinity_eV": 3.7}, "fit": "2 cells of AlAs(110) on 3 of ZnF₂(100), with [001] along [01-1], in 44.0 Å² and 108 atoms; the film is strained by +1.2% and −4.3% in the plane and +0.9% along its normal", "values": {"valence_offset_eV": 4.86, "conduction_offset_eV": 0.69, "work_of_separation_J_per_m2": 1.48, "shortest_distance_across_A": 1.76, "interface_dipole_eV": 0.09, "alignment": "staggered (type II), with the lower conduction edge in ZnF₂ and the higher valence edge in AlAs"}, "standard_errors": {}, "definitions": {"valence_offset_eV": "The film's valence edge less the substrate's.", "conduction_offset_eV": "The film's conduction edge less the substrate's.", "work_of_separation_J_per_m2": "The energy to part the interface into two relaxed slabs, with the film still strained.", "shortest_distance_across_A": "The shortest distance between an atom of the substrate and one of the film.", "interface_dipole_eV": "How far joining raises the film's levels against the substrate's, from where a common vacuum level puts them."}, "search": ["the learned potential PET-MAD, with D3's dispersion, relaxed 32 placings, and has a work of separation of 1.57 J/m² for this one", "ZnF₂ ends, before relaxing and in one cell of its face, in F, Zn at 0.9 Å, F at 1.8 Å, F at 2.3 Å", "AlAs ends, before relaxing and in one cell of its face, in AlAs, AlAs at 2.0 Å"], "other_endings": [], "bonding": "shortest distance across 1.76 Å (Al–F, the film's atom first); contacts within 1.17 times their covalent radii and 0.7 Å of both atoms' shortest: Al–F 6.8 per nm² at 1.76–1.87 Å, As–Zn 4.5 per nm² at 2.32–2.41 Å", "structure": {"cell_A": [[3.132, 4.683, 0.0], [-6.264, 4.683, 0.0], [0.0, 0.0, 50.4]], "symbols": "F Zn F F Zn F F Zn F F Zn F F Zn F F Zn F F Zn F F Zn F F Zn F F Zn F F Zn F F Zn F F Zn F F Zn F F Zn F F Zn F F Zn F F Zn F F Zn F F Zn F F Zn F F Zn F F Zn F F Zn F Al As Al As Al As Al As Al As Al As Al As Al As Al As Al As Al As Al As Al As Al As Al As Al As Al As Al As", "substrate_atoms": 72, "positions_from_the_learned_potential_A": [[-3.14, 6.41, 7.17], [-1.57, 6.99, 8.14], [-3.13, 8.05, 9.02], [-1.56, 5.66, 9.63], [-3.13, 4.69, 10.52], [-4.7, 3.75, 11.42], [-3.13, 6.09, 11.96], [-1.57, 7.02, 12.86], [-3.13, 7.95, 13.79], [-1.57, 5.61, 14.28], [-3.13, 4.68, 15.2], [-4.7, 3.76, 16.13], [-3.13, 6.1, 16.62], [-1.57, 7.02, 17.55], [-3.13, 7.95, 18.47], [-1.57, 5.61, 18.96], [-3.13, 4.68, 19.89], [-4.72, 3.84, 20.91], [-3.08, 6.17, 21.32], [-1.49, 6.98, 22.22], [-3.14, 7.83, 23.4], [-1.61, 5.63, 23.82], [-2.86, 6.51, 25.07], [2.57, 4.95, 25.72], [-0.0, 1.72, 7.17], [-4.7, 6.99, 8.14], [-0.0, 3.37, 9.02], [-4.7, 5.66, 9.63], [0.0, 0.01, 10.52], [1.57, 3.75, 11.42], [-0.0, 1.41, 11.96], [-4.7, 7.02, 12.86], [0.0, 3.26, 13.79], [-4.7, 5.61, 14.28], [0.0, 0.0, 15.2], [1.57, 3.76, 16.13], [0.0, 1.42, 16.62], [-4.7, 7.02, 17.55], [0.0, 3.26, 18.47], [-4.7, 5.61, 18.96], [0.0, 0.0, 19.89], [1.56, 3.77, 20.88], [-0.07, 1.28, 21.53], [1.56, 2.33, 22.16], [-0.05, 3.02, 23.36], [-4.52, 5.69, 23.63], [0.01, 0.38, 23.85], [0.21, 6.39, 25.83], [-0.0, 6.41, 7.17], [-1.57, 2.31, 8.14], [-3.13, 3.37, 9.02], [1.57, 5.66, 9.63], [0.0, 4.69, 10.52], [-1.56, 3.75, 11.42], [-0.0, 6.09, 11.96], [-1.57, 2.34, 12.86], [-3.13, 3.26, 13.79], [1.57, 5.61, 14.28], [0.0, 4.68, 15.2], [-1.57, 3.76, 16.13], [-0.0, 6.1, 16.62], [-1.57, 2.34, 17.55], [-3.13, 3.26, 18.47], [1.57, 5.61, 18.96], [0.0, 4.68, 19.89], [-1.55, 3.8, 20.87], [0.02, 6.12, 21.24], [-1.68, 2.43, 22.29], [-3.2, 3.18, 23.2], [1.28, 5.35, 23.51], [-0.11, 4.64, 24.8], [-1.57, 8.02, 25.59], [0.24, 1.53, 42.53], [-3.76, 5.99, 43.23], [-3.16, 7.01, 41.08], [2.38, 4.67, 40.95], [-0.02, 1.19, 38.94], [-3.87, 5.88, 38.98], [-3.15, 7.02, 36.94], [2.38, 4.68, 36.94], [-0.02, 1.17, 34.92], [-3.88, 5.85, 34.92], [-3.15, 7.02, 32.9], [2.38, 4.68, 32.9], [-0.02, 1.19, 30.9], [-3.88, 5.85, 30.9], [-3.11, 7.04, 28.9], [2.36, 4.68, 28.92], [0.05, 1.27, 27.02], [-3.83, 5.72, 27.02], [-2.89, 3.87, 42.53], [-0.63, 3.65, 43.23], [-0.03, 4.66, 41.08], [-0.75, 7.01, 40.95], [-3.15, 3.53, 38.94], [-0.74, 3.53, 38.98], [-0.02, 4.68, 36.94], [-0.75, 7.02, 36.94], [-3.15, 3.51, 34.92], [-0.75, 3.51, 34.92], [-0.02, 4.68, 32.9], [-0.75, 7.02, 32.9], [-3.14, 3.52, 30.87], [-0.74, 3.52, 30.87], [-0.05, 4.69, 28.81], [-0.72, 7.03, 28.87], [-3.26, 3.24, 26.65], [-0.79, 3.52, 26.8]], "relaxed_positions_A": [[-3.14, 6.41, 7.17], [-1.57, 6.99, 8.14], [-3.13, 8.05, 9.02], [-1.56, 5.66, 9.63], [-3.13, 4.69, 10.52], [-4.7, 3.75, 11.42], [-3.13, 6.09, 11.96], [-1.57, 7.02, 12.86], [-3.13, 7.95, 13.79], [-1.57, 5.61, 14.28], [-3.13, 4.68, 15.2], [-4.7, 3.76, 16.13], [-3.13, 6.1, 16.62], [-1.57, 7.02, 17.55], [-3.13, 7.95, 18.47], [-1.57, 5.61, 18.96], [-3.13, 4.68, 19.89], [-4.71, 3.8, 20.84], [-3.09, 6.17, 21.26], [-1.47, 6.96, 22.19], [-3.12, 7.79, 23.29], [-1.57, 5.62, 23.74], [-2.87, 6.36, 24.99], [2.37, 4.95, 25.89], [-0.0, 1.72, 7.17], [-4.7, 6.99, 8.14], [-0.0, 3.37, 9.02], [-4.7, 5.66, 9.63], [0.0, 0.01, 10.52], [1.57, 3.75, 11.42], [-0.0, 1.41, 11.96], [-4.7, 7.02, 12.86], [0.0, 3.26, 13.79], [-4.7, 5.61, 14.28], [0.0, 0.0, 15.2], [1.57, 3.76, 16.13], [0.0, 1.42, 16.62], [-4.7, 7.02, 17.55], [0.0, 3.26, 18.47], [-4.7, 5.61, 18.96], [0.0, 0.0, 19.89], [1.58, 3.75, 20.8], [-0.04, 1.39, 21.35], [1.54, 2.34, 22.14], [0.03, 3.18, 23.26], [-4.53, 5.68, 23.59], [0.22, 0.12, 24.24], [0.07, 6.51, 25.72], [-0.0, 6.41, 7.17], [-1.57, 2.31, 8.14], [-3.13, 3.37, 9.02], [1.57, 5.66, 9.63], [0.0, 4.69, 10.52], [-1.56, 3.75, 11.42], [-0.0, 6.09, 11.96], [-1.57, 2.34, 12.86], [-3.13, 3.26, 13.79], [1.57, 5.61, 14.28], [0.0, 4.68, 15.2], [-1.57, 3.76, 16.13], [0.0, 6.1, 16.62], [-1.57, 2.34, 17.55], [-3.13, 3.26, 18.47], [1.57, 5.61, 18.96], [0.0, 4.68, 19.89], [-1.55, 3.77, 20.82], [0.06, 6.08, 21.26], [-1.59, 2.39, 22.34], [-3.16, 3.2, 23.13], [1.55, 5.4, 23.56], [0.0, 4.68, 24.79], [-1.71, 8.1, 25.46], [0.18, 1.56, 42.56], [-3.82, 6.03, 43.26], [-3.22, 7.04, 41.11], [2.32, 4.71, 40.98], [-0.08, 1.22, 38.97], [-3.93, 5.91, 39.01], [-3.21, 7.06, 36.98], [2.32, 4.71, 36.97], [-0.08, 1.21, 34.95], [-3.94, 5.89, 34.95], [-3.21, 7.06, 32.93], [2.32, 4.71, 32.93], [-0.09, 1.23, 30.95], [-3.94, 5.88, 30.91], [-3.16, 7.06, 28.91], [2.29, 4.7, 28.99], [-0.08, 1.34, 27.12], [-3.93, 5.77, 26.97], [-2.95, 3.9, 42.56], [-0.69, 3.69, 43.26], [-0.09, 4.7, 41.11], [-0.81, 7.05, 40.98], [-3.21, 3.56, 38.97], [-0.8, 3.57, 39.01], [-0.08, 4.72, 36.98], [-0.81, 7.06, 36.97], [-3.21, 3.55, 34.95], [-0.81, 3.54, 34.95], [-0.08, 4.72, 32.93], [-0.81, 7.06, 32.93], [-3.21, 3.54, 30.89], [-0.81, 3.56, 30.89], [-0.13, 4.73, 28.83], [-0.77, 7.08, 28.84], [-3.37, 3.31, 26.61], [-0.87, 3.6, 26.75]], "largest_force_eV_per_A": 0.019}, "notes_on_the_results": {"warnings": ["The joined cell has rearranged, moving an atom of F in ZnF₂ by 3.3 Å, and another search could end elsewhere.", "The crystals have begun to react or mix, and the values include that. These atoms have lost at least half of their shortest bonds to their own crystal, and are bonded to the other: 1 F of ZnF₂ (from Zn to Al)."]}, "run_times": ["structure search with the learned potential PET-MAD and D3 (108 atoms): 426 s on 16 vCPUs (AMD EPYC).", "r²SCAN+rVV10 potentials and edges of a bulk crystal in our DFT code, 2 runs (2 to 6 atoms): 4 to 5 s each on 16 vCPUs (AMD EPYC).", "HSE06 band edges of a bulk crystal in our DFT code, 2 runs (2 to 6 atoms): 6 to 7 s each on 16 vCPUs (AMD EPYC).", "r²SCAN+rVV10 relaxation of a slab in our DFT code, 3 runs (36 to 108 atoms): 49 to 198 s each on 16 vCPUs (AMD EPYC).", "r²SCAN+rVV10 single point of a slab in our DFT code, 3 runs (36 to 108 atoms): 29 to 101 s each on 16 vCPUs (AMD EPYC)."]}